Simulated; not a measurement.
{"material": "P2₁/m ZrSe₃(001) on P2₁/m HfSe₃(001)", "family": "junctions of semiconductors and insulators", "design": {"substrate": "HfSe3", "film": "ZrSe3", "fit": 1}, "method": "One abrupt interface between two stoichiometric slabs in vacuum, at 0 K, with the film strained to the substrate. Indices are on the axes of each space group's standard setting. Each crystal was relaxed beforehand in r²SCAN+rVV10 in VASP. The learned potential PET-MAD ranked its faces and endings, and with D3 chose the arrangement, and but for magnetic metals and some other magnets set the film's thinning and inner displacements and each slab's far face, which DFT holds as they are. r²SCAN+rVV10 in our DFT code (PAW, 480 eV, dipole correction) relaxed up to 6 Å on each side of the interface, and the same atoms of each slab alone, for up to three pairs of endings. The values are those of the pair with the highest work of separation less the cost of its two cuts, which is the potential's less what the bare slabs gain in DFT. Band edges are those of the unstrained bulk crystals in HSE06, plus any spin–orbit shift from r²SCAN in VASP, lined up by the atoms' potentials in each slab's middle, and followed to the interface along any field there.", "check_against_measurements": {"summary": "The valence offsets were compared with published measurements on 103 pairs, whatever face was measured, and the conduction offsets on 40, many of them derived from measured gaps. They were 0.91 and 0.93 eV off (root mean square). Half of the valence offsets were within 0.38 eV, but 19 missed by over 1 eV, and the worst by 3.9 eV. Sorted afterwards, those with a face that is said to be made neutral by a partly filled plane, or with a warning of a field, did no better than predicting no change, and those with a gap of over 6 eV were about 1.2 eV off. The work and the dipole are unchecked. About a fifth of the library was added after this comparison: most of its magnets, ordered alloys and semimetals, every crystal of over 24 atoms, and those with Pr, Nd or a noble gas.", "properties": {"valence offset": {"bar": "missed, with a mean error in a change of 0.92 eV, against a bar of 0.35 and 1.76 for predicting no change", "least_change_taken_as_resolved": "0.95 eV"}, "conduction offset": {"bar": "missed, with a mean error in a change of 0.70 eV, against a bar of 0.35 and 1.42 for predicting no change", "least_change_taken_as_resolved": "0.95 eV"}}}, "warnings": ["Nothing tests how far the two crystals would react in time, or whether this interface could be grown. Other faces, endings or oxygen contents can give very different values."], "substrate": {"formula": "HfSe3", "space_group": "P2_1/m", "lattice_lengths_A": [5.377, 3.723, 9.495], "face": "(001)", "cells_in_the_ending": 1, "outer_planes_before_relaxing": "Se₂, Hf at 1.6 Å, Se at 2.6 Å", "on_the_relaxed_bare_face": "each element's outermost atom lies at a depth of 0.0 Å for Se and 1.6 Å for Hf", "hse06_gap_eV": 0.83, "r2scan_rvv10_gap_without_spin_orbit_coupling_eV": 0.45, "spin_orbit_coupling_included": true, "bare_ionisation_energy_eV": 5.65, "bare_electron_affinity_eV": 4.82}, "film": {"formula": "ZrSe3", "space_group": "P2_1/m", "lattice_lengths_A": [5.418, 3.761, 9.544], "face": "(001)", "cells_in_the_ending": 1, "outer_planes_before_relaxing": "Se₂, Zr at 1.7 Å, Se at 2.6 Å", "on_the_relaxed_bare_face": "each element's outermost atom lies at a depth of 0.0 Å for Se and 1.6 Å for Zr", "note": "The lattice lengths are the unstrained crystal's, and the bare levels the strained film's.", "hse06_gap_eV": 0.95, "r2scan_rvv10_gap_without_spin_orbit_coupling_eV": 0.56, "spin_orbit_coupling_included": true, "bare_ionisation_energy_eV": 5.68, "bare_electron_affinity_eV": 4.73}, "fit": "1 cell of ZrSe₃(001) on 1 of HfSe₃(001), with [010] along [010], in 20.0 Å² and 48 atoms; the film is strained by −0.8% and −1.0% in the plane and +0.9% along its normal", "values": {"valence_offset_eV": -0.02, "conduction_offset_eV": 0.1, "work_of_separation_J_per_m2": 0.35, "shortest_distance_across_A": 3.83, "interface_dipole_eV": 0.01, "alignment": "between types I and II, as the two valence edges are nearly level"}, "standard_errors": {}, "definitions": {"valence_offset_eV": "The film's valence edge less the substrate's.", "conduction_offset_eV": "The film's conduction edge less the substrate's.", "work_of_separation_J_per_m2": "The energy to part the interface into two relaxed slabs, with the film still strained.", "shortest_distance_across_A": "The shortest distance between an atom of the substrate and one of the film.", "interface_dipole_eV": "How far joining raises the film's levels against the substrate's, from where a common vacuum level puts them."}, "search": ["the learned potential PET-MAD, with D3's dispersion, relaxed 32 placings, and has a work of separation of 0.35 J/m² for this one", "HfSe₃ ends, before relaxing and in one cell of its face, in Se₂, Hf at 1.6 Å, Se at 2.6 Å", "ZrSe₃ ends, before relaxing and in one cell of its face, in Se₂, Zr at 1.7 Å, Se at 2.6 Å"], "other_endings": [], "bonding": "shortest distance across 3.83 Å (Se–Se, the film's atom first); contacts within 1.17 times their covalent radii and 0.7 Å of both atoms' shortest: none", "structure": {"cell_A": [[3.723, 0.0, 0.0], [0.0, 5.377, 0.0], [0.0, 0.0, 67.2]], "symbols": "Se Se Hf Se Se Hf Se Se Se Se Hf Se Se Hf Se Se Se Se Hf Se Se Hf Se Se Se Se Zr Se Se Zr Se Se Se Se Zr Se Se Zr Se Se Se Se Zr Se Se Zr Se Se", "substrate_atoms": 24, "positions_from_the_learned_potential_A": [[0.93, 5.16, 6.83], [0.92, 2.14, 6.85], [2.79, 0.96, 8.45], [2.79, 3.65, 9.44], [0.93, 0.96, 10.42], [0.93, 3.65, 11.41], [2.79, 2.45, 13.01], [2.79, 4.82, 13.04], [0.93, 1.01, 16.25], [0.93, 3.38, 16.28], [2.79, 2.18, 17.88], [2.79, 4.88, 18.86], [0.93, 2.18, 19.85], [0.93, 4.88, 20.82], [2.79, 3.68, 22.42], [2.79, 0.67, 22.45], [0.93, 2.24, 25.66], [0.93, 4.61, 25.7], [2.79, 3.42, 27.29], [2.79, 0.73, 28.27], [0.93, 3.41, 29.26], [0.93, 0.72, 30.24], [2.8, 4.9, 31.82], [2.79, 1.87, 31.89], [2.79, 0.06, 60.37], [2.8, 3.09, 60.37], [0.93, 4.27, 58.72], [0.94, 1.58, 57.73], [2.8, 4.27, 56.73], [2.8, 1.58, 55.74], [0.94, 2.75, 54.11], [0.94, 0.42, 54.07], [2.79, 4.2, 50.84], [2.81, 1.88, 50.81], [0.94, 3.05, 49.17], [0.94, 0.36, 48.19], [2.8, 3.04, 47.17], [2.8, 0.35, 46.2], [0.94, 1.53, 44.56], [0.94, 4.57, 44.53], [2.79, 2.98, 41.29], [2.81, 0.65, 41.26], [0.94, 1.82, 39.62], [0.94, 4.51, 38.64], [2.8, 1.83, 37.63], [2.8, 4.51, 36.65], [0.93, 0.33, 35.04], [0.94, 3.36, 34.97]], "relaxed_positions_A": [[0.93, 5.16, 6.83], [0.92, 2.14, 6.85], [2.79, 0.96, 8.45], [2.79, 3.65, 9.44], [0.93, 0.96, 10.42], [0.93, 3.65, 11.41], [2.79, 2.45, 13.01], [2.79, 4.82, 13.04], [0.93, 1.01, 16.25], [0.93, 3.38, 16.28], [2.79, 2.18, 17.88], [2.79, 4.88, 18.86], [0.93, 2.18, 19.85], [0.93, 4.88, 20.82], [2.79, 3.68, 22.42], [2.79, 0.67, 22.45], [0.93, 2.24, 25.66], [0.93, 4.61, 25.7], [2.79, 3.42, 27.29], [2.79, 0.73, 28.27], [0.93, 3.41, 29.26], [0.93, 0.72, 30.24], [2.79, 4.89, 31.82], [2.79, 1.88, 31.89], [2.79, 0.07, 60.39], [2.8, 3.11, 60.39], [0.93, 4.28, 58.75], [0.94, 1.59, 57.76], [2.8, 4.28, 56.75], [2.8, 1.59, 55.77], [0.93, 2.76, 54.13], [0.94, 0.43, 54.1], [2.79, 4.22, 50.86], [2.8, 1.89, 50.83], [0.94, 3.06, 49.19], [0.94, 0.37, 48.22], [2.8, 3.06, 47.19], [2.8, 0.36, 46.22], [0.93, 1.54, 44.58], [0.94, 4.58, 44.55], [2.79, 2.99, 41.31], [2.8, 0.66, 41.28], [0.94, 1.83, 39.64], [0.94, 4.52, 38.67], [2.8, 1.84, 37.64], [2.8, 4.52, 36.67], [0.93, 0.35, 35.06], [0.94, 3.37, 34.99]], "largest_force_eV_per_A": 0.014}, "run_times": ["structure search with the learned potential PET-MAD and D3 (48 atoms): 81 s on 16 vCPUs (Intel Xeon).", "r²SCAN+rVV10 potentials and edges of a bulk crystal in our DFT code, 2 runs (8 atoms): 6 to 10 s each on 16 vCPUs (AMD EPYC).", "HSE06 band edges of a bulk crystal in our DFT code, 2 runs (8 atoms): 9 to 15 s each on 16 vCPUs (AMD EPYC).", "r²SCAN+rVV10 relaxation of a slab in our DFT code, 3 runs (24 to 48 atoms): 46 to 220 s each on 16 vCPUs (AMD EPYC, Intel Xeon).", "r²SCAN+rVV10 single point of a slab in our DFT code, 3 runs (24 to 48 atoms): 23 to 76 s each on 16 vCPUs (AMD EPYC, Intel Xeon)."]}